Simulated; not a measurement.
{"series": "Adsorption of SiMe3Cl on monoclinic ZrO₂(001)", "what_changes": "how the surface is ended", "about": "These values are gathered from the members' own records, and the series may have further members that aren't given here. A pair of members is compared in the methods that have both. The methods disagree on it if two put it in opposite orders, each by more than any stated margin, and it's otherwise too close to tell if one is within that margin. Signs are counted likewise. A percentage is null where the mean size is within the margin. Agreement between methods doesn't show that they're right.", "quantities": [{"quantity": "adsorption energy, in eV", "methods_and_checks": ["Plane-wave PAW DFT, with one adsorbate in a periodic slab's cell. A learned potential proposed the poses, r²SCAN+rVV10 relaxed the best, and the other functionals took its lowest structure, which they relaxed again on metals and left as it was elsewhere, so another form may be lower in them. Each value is for the lowest structure found in which the adsorbate stays whole, counted from the clean slab and the free adsorbate, and is negative for binding. A member that reacted in every start, or in effect in its lowest structure, is missing. Reactions weren't searched for and no barrier was calculated, so a member with no remark on a lower product may be only metastable too. Members can also differ in their cell, as each one's coverage shows, and unlike surfaces in their slab's thickness and in how fully they're ended."], "members": [{"member": "bare monoclinic ZrO₂(001)", "note": "0.9 per nm²; Cl bonded to the surface's Zr at 2.68 Å, with 1 Zr–O bond of the slab opened; counted from a metastable form of the clean slab; the search also met a lower product of a reaction, at -2.99 eV in r²SCAN+rVV10; its class is unchecked against measurements", "r²SCAN+rVV10": -1.3, "rev-vdW-DF2": -1.1, "RPBE-D3": -0.94, "HSE06-D3": -1.57, "ωB97M-V": -1.4}, {"member": "fluorinated monoclinic ZrO₂(001), with 7.5 bridging F per nm²", "note": "0.9 per nm²; Cl bonded to the surface's Zr at 2.85 Å; the search also met a lower product of a reaction, at -1.36 eV in r²SCAN+rVV10; its class is unchecked against measurements", "r²SCAN+rVV10": -0.8, "rev-vdW-DF2": -0.66, "RPBE-D3": -0.63, "HSE06-D3": -0.9, "ωB97M-V": -0.85}, {"member": "hydroxylated monoclinic ZrO₂(001), with 7.5 bridging OH per nm²", "note": "0.9 per nm²; Cl partly bonded to the surface's Zr at 3.20 Å, hydrogen-bonded; the search also met a lower product of a reaction, at -1.33 eV in r²SCAN+rVV10; its class is unchecked against measurements", "r²SCAN+rVV10": -0.65, "rev-vdW-DF2": -0.54, "RPBE-D3": -0.56, "HSE06-D3": -0.74, "ωB97M-V": -0.69}], "agreement": {"margin": 0.05, "all methods": {"on_each_member's_sign": {"agree": 3, "disagree": 0}, "on_each_pair's_order": {"agree": 3, "disagree": 0}}, "rev-vdW-DF2 against r²SCAN+rVV10": {"on_each_member's_sign": {"agree": 3, "disagree": 0}, "on_each_pair's_order": {"agree": 3, "disagree": 0}, "mean_difference": 0.15, "mean_absolute_difference_as_percent_of_the_mean_size": 16.4, "mean_absolute_difference_in_changes_between_members_as_percent_of_their_mean_size": 13.8}, "RPBE-D3 against r²SCAN+rVV10": {"on_each_member's_sign": {"agree": 3, "disagree": 0}, "on_each_pair's_order": {"agree": 3, "disagree": 0}, "mean_difference": 0.207, "mean_absolute_difference_as_percent_of_the_mean_size": 22.5, "mean_absolute_difference_in_changes_between_members_as_percent_of_their_mean_size": 41.5}, "HSE06-D3 against r²SCAN+rVV10": {"on_each_member's_sign": {"agree": 3, "disagree": 0}, "on_each_pair's_order": {"agree": 3, "disagree": 0}, "mean_difference": -0.153, "mean_absolute_difference_as_percent_of_the_mean_size": 16.7, "mean_absolute_difference_in_changes_between_members_as_percent_of_their_mean_size": 27.7}, "ωB97M-V against r²SCAN+rVV10": {"on_each_member's_sign": {"agree": 3, "disagree": 0}, "on_each_pair's_order": {"agree": 3, "disagree": 0}, "mean_difference": -0.0633, "mean_absolute_difference_as_percent_of_the_mean_size": 6.9, "mean_absolute_difference_in_changes_between_members_as_percent_of_their_mean_size": 9.2}}}]}